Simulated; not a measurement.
{"formula": "K2RhO3", "space_group": "P6_3/mcm", "property": "Bader charges", "method": {"name": "r²SCAN, with Bader's analysis of the density", "program": "our DFT code", "known_error": "In our tests on over 100 crystals, our DFT code's and VASP's mean charges of an element differed by 0.01 e in the median, and by about 0.3 e at most, in perchlorates, where our DFT code's match a calculation with all the electrons."}, "notes": ["A Bader charge is not an oxidation state: in a salt it's usually smaller, and in an alloy it also counts how the atoms share the space.", "Our own script averages the atoms' charges, and gives any maximum of the density on a bond between two like atoms of a non-metal or metalloid to those atoms.", "The remaining notes are on the crystal's structure and ground state.", "r²SCAN can choose the wrong magnetic order, or give one to a crystal that really has none."], "caution": "The crystal's structure or ground state is in some doubt; see the notes after the results.", "structure": {"cell": {"a": 5.956, "c": 5.643}, "sites": [["K", "4d", "1/3", "2/3", 0], ["Rh", "2b", 0, 0, 0], ["O", "6g", 0.2454, 0, 0.25]], "relaxed_in": "r²SCAN", "starting_structure": "a guess, made by putting other elements into another crystal's structure, and relaxing or resizing it with learned potentials"}, "values": {"mean_charges_e": {"K": 0.83, "Rh": 1.48, "O": -1.05}, "mean_basin_volumes_Å3": {"K": 16.8, "Rh": 12.3, "O": 13.6}}, "ground_state": {"method": "r²SCAN", "program": "our DFT code", "energy_above_hull_meV_per_atom": 2, "magnetic_order": "antiferromagnetic"}, "notes_on_the_results": {"notes": ["The remaining notes are on the crystal's structure and ground state.", "Learned potentials relaxed some other structures of this formula and put them higher, and DFT didn't calculate them, so one may still be lower.", "Without a U, the gap in r²SCAN of a compound with moments on an open d shell can be several times too narrow.", "The ground state leaves out spin–orbit coupling, which is strong on Rh, and can change or remove the moments, and with them the order and any gap."]}, "run_times": {"this_property": ["Our DFT code, r²SCAN single point with Bader charges (24 atoms, 500 k-points, spin-polarised): 55 s on 16 vCPUs (Intel Xeon)."]}}